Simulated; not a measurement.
{"material": "R-3m CdCN₂(01-12) on Pnma NaMgF₃(010)", "family": "junctions of semiconductors and insulators", "design": {"substrate": "NaMgF3", "film": "CdCN2", "fit": 1}, "method": "One abrupt interface between two stoichiometric slabs in vacuum, at 0 K, with the film strained to the substrate. Each crystal was relaxed beforehand in r²SCAN+rVV10 in VASP. The learned potential PET-MAD ranked its faces and endings, and with D3 chose the arrangement, and but for a ferromagnet set the film's thinning and inner displacements and each slab's far face, which DFT holds as they are. r²SCAN+rVV10 in our DFT code (PAW, 480 eV, dipole correction) relaxed up to 6 Å on each side of the interface, and the same atoms of each slab alone, for up to three pairs of endings. The values are those of the pair with the highest work of separation less what its two cuts cost in the potential. Band edges are those of the unstrained bulk crystals in HSE06, plus any spin–orbit shift from r²SCAN in VASP, lined up by the atoms' potentials in each slab's middle, and followed to the interface along any field there.", "check_against_measurements": {"summary": "The valence offsets were compared with published measurements on 103 pairs, whatever face was measured, and the conduction offsets on 40, many of them derived from measured gaps. They were 0.91 and 0.93 eV off (root mean square). Half of the valence offsets were within 0.38 eV, but 19 missed by over 1 eV, and the worst by 3.9 eV. Sorted afterwards, those with a face that is said to be made neutral by a partly filled plane, or with a warning of a field, did no better than predicting no change, and those with a gap of over 6 eV were about 1.2 eV off. The work and the dipole are unchecked. About a fifth of the library was added after this comparison: most of its magnets, ordered alloys and semimetals, every crystal of over 24 atoms, and those with Pr, Nd or a noble gas.", "properties": {"valence offset": {"bar": "missed, with a mean error in a change of 0.92 eV, against a bar of 0.35 and 1.76 for predicting no change", "least_change_taken_as_resolved": "0.95 eV"}, "conduction offset": {"bar": "missed, with a mean error in a change of 0.70 eV, against a bar of 0.35 and 1.42 for predicting no change", "least_change_taken_as_resolved": "0.95 eV"}}}, "known_limit": "Where a line on other endings gives only their values, their warnings weren't printed. Such an ending may have a field, charge in its bands, next to no gap or rearranged atoms, as about half of those in a test of junctions did. Our DFT code often warns that a k-mesh, which is shifted off Γ, lacks the crystal's symmetry. For 107 bulk crystals with that warning, the HSE06 gaps were within 0.1 eV of VASP's. Its effect on the slabs is untested.", "warnings": ["Nothing tests whether the two crystals would react, or whether this interface could be grown. Other faces, endings or oxygen contents can give very different values."], "substrate": {"formula": "NaMgF3", "space_group": "Pnma", "lattice_lengths_A": [5.442, 7.553, 5.269], "face": "(010)", "cells_in_the_ending": 1, "outer_planes_before_relaxing": "F₂, Mg₂ at 0.4 Å, F₂ at 0.8 Å, Na₂F₂ at 2.3 Å", "hse06_gap_eV": 9.61, "spin_orbit_coupling_included": false, "bare_ionisation_energy_eV": 9.77, "bare_electron_affinity_eV": 0.16}, "film": {"formula": "CdCN2", "space_group": "R-3m", "lattice_lengths_A": [3.533, 3.533, 14.586], "face": "(01-12)", "cells_in_the_ending": 1, "outer_planes_before_relaxing": "N, CdC at 0.5 Å, N at 1.0 Å, N at 2.8 Å", "hse06_gap_eV": 3.6, "spin_orbit_coupling_included": true, "bare_ionisation_energy_eV": 5.63, "bare_electron_affinity_eV": 2.03}, "fit": "3 cells of CdCN₂(01-12) on 2 of NaMgF₃(010), with [01-1-1] along [001], in 57.3 Å² and 184 atoms; the film is strained by +2.7% and −0.1% in the plane and −0.5% along its normal", "values": {"valence_offset_eV": 4.09, "conduction_offset_eV": -1.92, "work_of_separation_J_per_m2": 0.71, "shortest_distance_across_A": 2.23, "interface_dipole_eV": -0.05, "alignment": "straddling (type I), with the lower conduction edge in CdCN₂ and the higher valence edge in CdCN₂"}, "standard_errors": {}, "definitions": {"valence_offset_eV": "The film's valence edge less the substrate's.", "conduction_offset_eV": "The film's conduction edge less the substrate's.", "work_of_separation_J_per_m2": "The energy to part the interface into two relaxed slabs, with the film still strained.", "shortest_distance_across_A": "The shortest distance between an atom of the substrate and one of the film.", "interface_dipole_eV": "How far joining raises the film's levels against the substrate's, from where a common vacuum level puts them."}, "search": ["the learned potential PET-MAD, with D3's dispersion, relaxed 32 placings of 2 pairs of endings, and has a work of separation of 0.69 J/m² for this one", "NaMgF₃ ends, before relaxing and in one cell of its face, in F₂, Mg₂ at 0.4 Å, F₂ at 0.8 Å, Na₂F₂ at 2.3 Å", "CdCN₂ ends, before relaxing and in one cell of its face, in N, CdC at 0.5 Å, N at 1.0 Å, N at 2.8 Å"], "other_endings": ["in the same DFT with NaMgF₃ ending in Na₂F₂, F₂ at 1.5 Å, Mg₂ at 1.9 Å, F₂ at 2.3 Å, which ranks 0.20 J/m² behind: valence offset +4.66 eV, conduction offset −1.35 eV, dipole +1.07 eV and work of separation 0.52 J/m²"], "bonding": "shortest distance across 2.23 Å (N–Mg, the film's atom first); contacts within 1.17 times their covalent radii and 0.7 Å of both atoms' shortest: N–Mg 3.5 per nm² at 2.23–2.28 Å", "structure": {"cell_A": [[5.269, 0.0, 0.0], [0.0, 10.884, 0.0], [0.0, 0.0, 50.4]], "symbols": "Na Na F F F F Mg Mg F F Na Na F F F F Mg Mg F F Na Na F F F F Mg Mg F F Na Na F F F F Mg Mg F F Na Na F F F F Mg Mg F F Na Na F F F F Mg Mg F F Na Na F F F F Mg Mg F F Na Na F F F F Mg Mg F F Na Na F F F F Mg Mg F F Na Na F F F F Mg Mg F F N Cd C N N Cd C N N Cd C N N Cd C N N Cd C N N Cd C N N Cd C N N Cd C N N Cd C N N Cd C N N Cd C N N Cd C N N Cd C N N Cd C N N Cd C N N Cd C N N Cd C N N Cd C N N Cd C N N Cd C N N Cd C N", "substrate_atoms": 100, "positions_from_the_learned_potential_A": [[2.7, 0.33, 6.97], [5.2, 3.05, 6.96], [3.04, 2.55, 6.79], [4.86, 5.27, 6.79], [1.02, 1.64, 8.33], [1.61, 4.36, 8.34], [0.01, 0.01, 8.69], [2.62, 2.73, 8.69], [4.24, 3.81, 9.07], [3.67, 1.09, 9.07], [2.71, 5.14, 10.61], [5.19, 2.42, 10.62], [2.13, 2.89, 10.6], [0.5, 0.17, 10.6], [3.68, 1.1, 12.12], [4.22, 3.82, 12.12], [2.63, 2.72, 12.5], [0.0, 0.0, 12.5], [1.59, 4.34, 12.88], [1.05, 1.62, 12.88], [2.56, 0.3, 14.39], [0.07, 3.02, 14.39], [3.14, 2.55, 14.39], [4.76, 5.27, 14.39], [1.05, 1.62, 15.9], [1.59, 4.34, 15.9], [0.0, 0.0, 16.28], [2.63, 2.72, 16.28], [4.22, 3.82, 16.66], [3.68, 1.1, 16.66], [2.71, 5.15, 18.17], [5.19, 2.43, 18.17], [2.13, 2.89, 18.17], [0.51, 0.17, 18.17], [3.7, 1.09, 19.64], [4.22, 3.85, 19.67], [2.64, 2.7, 20.02], [0.0, 10.87, 20.08], [1.58, 4.33, 20.45], [1.06, 1.61, 20.41], [2.55, 0.2, 22.06], [0.1, 3.04, 21.86], [3.23, 2.53, 21.84], [4.74, 5.31, 22.02], [1.09, 1.6, 23.3], [1.5, 4.23, 23.38], [5.24, 0.14, 23.91], [2.63, 2.72, 23.62], [4.08, 3.79, 24.27], [3.61, 1.18, 24.16], [2.7, 5.77, 6.97], [5.2, 8.49, 6.96], [3.04, 7.99, 6.79], [4.86, 10.71, 6.79], [1.02, 7.08, 8.33], [1.61, 9.81, 8.34], [0.01, 5.45, 8.69], [2.62, 8.17, 8.69], [4.24, 9.25, 9.07], [3.67, 6.53, 9.07], [2.71, 10.59, 10.61], [5.19, 7.86, 10.62], [2.13, 8.33, 10.6], [0.5, 5.61, 10.6], [3.68, 6.54, 12.12], [4.22, 9.26, 12.12], [2.63, 8.16, 12.5], [0.0, 5.44, 12.5], [1.59, 9.78, 12.88], [1.05, 7.06, 12.88], [2.56, 5.74, 14.39], [0.07, 8.46, 14.39], [3.14, 7.99, 14.39], [4.76, 10.71, 14.39], [1.05, 7.06, 15.9], [1.59, 9.78, 15.9], [0.0, 5.44, 16.28], [2.63, 8.16, 16.28], [4.22, 9.26, 16.66], [3.68, 6.54, 16.66], [2.71, 10.59, 18.17], [5.19, 7.87, 18.17], [2.13, 8.34, 18.17], [0.51, 5.62, 18.17], [3.68, 6.55, 19.72], [4.22, 9.26, 19.68], [2.64, 8.17, 20.08], [5.27, 5.46, 20.09], [1.59, 9.77, 20.48], [1.07, 7.06, 20.5], [2.53, 5.75, 21.99], [0.13, 8.42, 22.1], [3.15, 8.04, 22.03], [4.77, 10.69, 21.99], [1.19, 6.94, 23.62], [1.45, 9.7, 23.65], [0.02, 5.37, 23.96], [2.67, 8.19, 23.92], [4.07, 9.47, 24.39], [3.8, 6.63, 24.4], [0.79, 8.2, 43.61], [2.17, 10.01, 43.23], [4.88, 8.2, 43.31], [3.67, 8.2, 42.99], [2.03, 6.38, 40.89], [3.51, 8.2, 40.58], [0.87, 10.02, 40.49], [4.98, 10.02, 40.09], [3.18, 8.16, 38.25], [4.69, 10.05, 37.76], [2.06, 8.24, 37.76], [0.94, 8.32, 37.26], [4.36, 6.34, 35.45], [0.6, 8.23, 34.95], [3.24, 10.05, 34.95], [2.12, 10.13, 34.46], [0.28, 8.16, 32.64], [1.79, 10.05, 32.15], [4.42, 8.24, 32.15], [3.3, 8.32, 31.65], [1.5, 6.44, 29.82], [2.99, 8.27, 29.36], [0.33, 10.11, 29.41], [4.44, 10.14, 29.01], [2.77, 8.27, 26.99], [4.19, 10.08, 26.69], [1.54, 8.28, 26.78], [0.36, 8.28, 26.57], [0.79, 4.57, 43.61], [2.17, 6.38, 43.23], [4.88, 4.57, 43.31], [3.67, 4.57, 42.99], [2.03, 2.76, 40.89], [3.51, 4.57, 40.58], [0.87, 6.39, 40.49], [4.98, 6.39, 40.09], [3.18, 4.53, 38.25], [4.69, 6.42, 37.76], [2.06, 4.61, 37.76], [0.94, 4.69, 37.26], [4.36, 2.72, 35.45], [0.6, 4.61, 34.95], [3.24, 6.42, 34.95], [2.12, 6.51, 34.46], [0.28, 4.53, 32.64], [1.79, 6.42, 32.15], [4.42, 4.61, 32.15], [3.3, 4.69, 31.65], [1.49, 2.82, 29.81], [2.99, 4.61, 29.34], [0.34, 6.43, 29.43], [4.44, 6.43, 29.04], [2.77, 4.6, 26.97], [4.23, 6.48, 26.72], [1.63, 4.73, 26.52], [0.49, 4.83, 26.07], [0.79, 0.94, 43.61], [2.17, 2.76, 43.23], [4.88, 0.94, 43.31], [3.67, 0.94, 42.99], [2.03, 10.01, 40.89], [3.51, 0.95, 40.58], [0.87, 2.76, 40.49], [4.98, 2.76, 40.09], [3.18, 0.9, 38.25], [4.69, 2.79, 37.76], [2.06, 0.98, 37.76], [0.94, 1.06, 37.26], [4.36, 9.97, 35.45], [0.6, 0.98, 34.95], [3.24, 2.79, 34.95], [2.12, 2.88, 34.46], [0.28, 0.9, 32.64], [1.79, 2.79, 32.15], [4.42, 0.98, 32.15], [3.3, 1.06, 31.65], [1.49, 10.08, 29.82], [2.97, 1.04, 29.33], [0.37, 2.82, 29.31], [4.51, 2.82, 28.81], [2.67, 1.03, 26.97], [4.35, 2.84, 26.47], [1.54, 0.96, 26.5], [0.4, 0.9, 26.02]], "relaxed_positions_A": [[2.7, 0.33, 6.97], [5.2, 3.05, 6.96], [3.04, 2.55, 6.79], [4.86, 5.27, 6.79], [1.02, 1.64, 8.33], [1.61, 4.36, 8.34], [0.01, 0.01, 8.69], [2.62, 2.73, 8.69], [4.24, 3.81, 9.07], [3.67, 1.09, 9.07], [2.71, 5.14, 10.61], [5.19, 2.42, 10.62], [2.13, 2.89, 10.6], [0.5, 0.17, 10.6], [3.68, 1.1, 12.12], [4.22, 3.82, 12.12], [2.63, 2.72, 12.5], [0.0, 0.0, 12.5], [1.59, 4.34, 12.88], [1.05, 1.62, 12.88], [2.56, 0.3, 14.39], [0.07, 3.02, 14.39], [3.14, 2.55, 14.39], [4.76, 5.27, 14.39], [1.05, 1.62, 15.9], [1.59, 4.34, 15.9], [0.0, 0.0, 16.28], [2.63, 2.72, 16.28], [4.22, 3.82, 16.66], [3.68, 1.1, 16.66], [2.71, 5.15, 18.17], [5.19, 2.43, 18.17], [2.13, 2.89, 18.17], [0.51, 0.17, 18.17], [3.7, 1.1, 19.64], [4.22, 3.84, 19.67], [2.64, 2.7, 20.02], [-0.0, 10.87, 20.08], [1.58, 4.34, 20.45], [1.05, 1.62, 20.41], [2.56, 0.19, 22.07], [0.09, 3.04, 21.86], [3.22, 2.53, 21.85], [4.74, 5.31, 22.02], [1.09, 1.6, 23.29], [1.5, 4.24, 23.37], [5.24, 0.14, 23.91], [2.62, 2.72, 23.63], [4.08, 3.77, 24.27], [3.6, 1.17, 24.16], [2.7, 5.77, 6.97], [5.2, 8.49, 6.96], [3.04, 7.99, 6.79], [4.86, 10.71, 6.79], [1.02, 7.08, 8.33], [1.61, 9.81, 8.34], [0.01, 5.45, 8.69], [2.62, 8.17, 8.69], [4.24, 9.25, 9.07], [3.67, 6.53, 9.07], [2.71, 10.59, 10.61], [5.19, 7.86, 10.62], [2.13, 8.33, 10.6], [0.5, 5.61, 10.6], [3.68, 6.54, 12.12], [4.22, 9.26, 12.12], [2.63, 8.16, 12.5], [0.0, 5.44, 12.5], [1.59, 9.78, 12.88], [1.05, 7.06, 12.88], [2.56, 5.74, 14.39], [0.07, 8.46, 14.39], [3.14, 7.99, 14.39], [4.76, 10.71, 14.39], [1.05, 7.06, 15.9], [1.59, 9.78, 15.9], [0.0, 5.44, 16.28], [2.63, 8.16, 16.28], [4.22, 9.26, 16.66], [3.68, 6.54, 16.66], [2.71, 10.59, 18.17], [5.19, 7.87, 18.17], [2.13, 8.34, 18.17], [0.51, 5.62, 18.17], [3.68, 6.55, 19.71], [4.22, 9.26, 19.68], [2.64, 8.17, 20.09], [5.27, 5.46, 20.09], [1.59, 9.78, 20.48], [1.06, 7.06, 20.51], [2.53, 5.75, 22.0], [0.12, 8.43, 22.12], [3.15, 8.04, 22.04], [4.77, 10.68, 21.99], [1.19, 6.94, 23.63], [1.45, 9.7, 23.65], [0.02, 5.36, 23.96], [2.67, 8.19, 23.95], [4.08, 9.47, 24.38], [3.8, 6.62, 24.41], [0.79, 8.2, 43.6], [2.17, 10.01, 43.23], [4.88, 8.2, 43.31], [3.68, 8.2, 42.99], [2.04, 6.38, 40.89], [3.52, 8.2, 40.57], [0.88, 10.01, 40.49], [4.99, 10.02, 40.09], [3.19, 8.16, 38.25], [4.7, 10.05, 37.75], [2.07, 8.23, 37.75], [0.94, 8.32, 37.26], [4.37, 6.34, 35.44], [0.61, 8.23, 34.95], [3.25, 10.05, 34.94], [2.13, 10.13, 34.45], [0.28, 8.16, 32.64], [1.79, 10.05, 32.14], [4.43, 8.23, 32.14], [3.31, 8.32, 31.64], [1.51, 6.45, 29.8], [2.99, 8.27, 29.36], [0.33, 10.11, 29.4], [4.44, 10.14, 29.0], [2.76, 8.27, 26.96], [4.17, 10.08, 26.68], [1.53, 8.28, 26.77], [0.34, 8.28, 26.58], [0.79, 4.57, 43.6], [2.17, 6.38, 43.23], [4.88, 4.57, 43.31], [3.68, 4.57, 42.99], [2.04, 2.75, 40.89], [3.52, 4.57, 40.57], [0.88, 6.39, 40.49], [4.99, 6.39, 40.09], [3.19, 4.53, 38.25], [4.7, 6.42, 37.75], [2.07, 4.61, 37.75], [0.94, 4.69, 37.26], [4.37, 2.71, 35.44], [0.61, 4.6, 34.95], [3.25, 6.42, 34.94], [2.13, 6.5, 34.45], [0.28, 4.53, 32.64], [1.79, 6.42, 32.14], [4.43, 4.61, 32.14], [3.31, 4.69, 31.64], [1.5, 2.83, 29.81], [2.99, 4.61, 29.34], [0.34, 6.43, 29.42], [4.44, 6.42, 29.04], [2.77, 4.59, 26.97], [4.22, 6.48, 26.73], [1.63, 4.73, 26.52], [0.5, 4.84, 26.07], [0.79, 0.94, 43.6], [2.17, 2.75, 43.23], [4.88, 0.94, 43.31], [3.68, 0.94, 42.99], [2.04, 10.01, 40.89], [3.52, 0.94, 40.57], [0.88, 2.76, 40.49], [4.99, 2.76, 40.09], [3.19, 0.9, 38.25], [4.7, 2.79, 37.75], [2.07, 0.98, 37.75], [0.94, 1.06, 37.26], [4.37, 9.97, 35.44], [0.61, 0.98, 34.95], [3.25, 2.79, 34.94], [2.13, 2.88, 34.45], [0.28, 0.9, 32.64], [1.79, 2.79, 32.14], [4.43, 0.98, 32.14], [3.31, 1.06, 31.64], [1.49, 10.08, 29.81], [2.97, 1.04, 29.33], [0.38, 2.82, 29.3], [4.53, 2.82, 28.8], [2.67, 1.05, 26.98], [4.33, 2.83, 26.47], [1.54, 0.96, 26.51], [0.41, 0.9, 26.02]], "largest_force_eV_per_A": 0.054}, "run_times": ["structure search with the learned potential PET-MAD and D3 (184 atoms): 561 s on 16 vCPUs (AMD EPYC).", "r²SCAN+rVV10 potentials and edges of a bulk crystal in our DFT code, 2 runs (4 to 20 atoms): 4 to 5 s each on 16 vCPUs (AMD EPYC).", "HSE06 band edges of a bulk crystal in our DFT code, 2 runs (4 to 20 atoms): 6 to 13 s each on 16 vCPUs (AMD EPYC).", "r²SCAN+rVV10 relaxation of a slab in our DFT code, 5 runs (84 to 184 atoms): 48 to 304 s each on 16 vCPUs (AMD EPYC).", "r²SCAN+rVV10 single point of a slab in our DFT code, 5 runs (84 to 184 atoms): 29 to 261 s each on 16 vCPUs (AMD EPYC, Intel Xeon)."]}